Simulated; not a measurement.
{"series": "Paramagnetic pairs with an interstitial K in α-quartz SiO₂, at the charge +1", "what_changes": "its partner (a small v is a vacancy)", "about": "These values are gathered from the members' own records, and the series may have further members that aren't given here. A pair of members is compared in the methods that have both. The methods disagree on it if two put it in opposite orders, each by more than any stated margin, and it's otherwise too close to tell if one is within that margin. Signs are counted likewise. A percentage is null where the mean size is within the margin. Agreement between methods doesn't show that they're right.", "quantities": [{"quantity": "the principal hyperfine coupling of ¹⁷O, for the shell and along the axis where it's largest in HSE06, in MHz", "methods_and_checks": ["These are calculated by DFT in VASP, in HSE06, a dielectric-dependent PBE0, r²SCAN and PBEsol, all at HSE06's static structure, with no spin–orbit coupling. Even in the hybrids, a small isotropic part can be off by tens of per cent or more for that reason, as each record's tests on radicals show. Each cell has one k-point. For the same spin density a coupling goes as 1/S. Against measured couplings, HSE06's median error in size was 7% for nuclei other than transition-metal guests' own, which passed our check, and 39% for those, which missed it: d³ and d⁵ ions were too small, and the d⁷ and d⁸ ions of Co, Ni and Cu too large."], "members": [{"member": "Al_Si, S = 1/2", "HSE06": -231.0, "DD-PBE0": -277.0, "r²SCAN": -230.0, "PBEsol": -158.0}, {"member": "B_Si, S = 1/2", "HSE06": -306.0, "DD-PBE0": -323.0, "r²SCAN": -350.0, "PBEsol": -248.0}, {"member": "C_O, S = 1", "HSE06": -16.1, "DD-PBE0": -15.7, "r²SCAN": -17.5, "PBEsol": -16.6}, {"member": "Ga_Si, S = 1/2", "HSE06": -268.0, "DD-PBE0": -318.0, "r²SCAN": -268.0, "PBEsol": -177.0}], "agreement": {"margin": 1.0, "all methods": {"on_each_member's_sign": {"agree": 4, "disagree": 0}, "on_each_pair's_order": {"agree": 6, "disagree": 0}}, "DD-PBE0 against HSE06": {"on_each_member's_sign": {"agree": 4, "disagree": 0}, "on_each_pair's_order": {"agree": 6, "disagree": 0}, "mean_difference": -28.1, "mean_absolute_difference_as_percent_of_the_mean_size": 13.8, "mean_absolute_difference_in_changes_between_members_as_percent_of_their_mean_size": 19.9}, "r²SCAN against HSE06": {"on_each_member's_sign": {"agree": 4, "disagree": 0}, "on_each_pair's_order": {"agree": 6, "disagree": 0}, "mean_difference": -11.1, "mean_absolute_difference_as_percent_of_the_mean_size": 5.7, "mean_absolute_difference_in_changes_between_members_as_percent_of_their_mean_size": 15.0}, "PBEsol against HSE06": {"on_each_member's_sign": {"agree": 4, "disagree": 0}, "on_each_pair's_order": {"agree": 6, "disagree": 0}, "mean_difference": 55.4, "mean_absolute_difference_as_percent_of_the_mean_size": 27.1, "mean_absolute_difference_in_changes_between_members_as_percent_of_their_mean_size": 31.9}}}, {"quantity": "the principal hyperfine coupling of ²⁹Si, for the shell and along the axis where it's largest in HSE06, in MHz", "methods_and_checks": ["These are calculated by DFT in VASP, in HSE06, a dielectric-dependent PBE0, r²SCAN and PBEsol, all at HSE06's static structure, with no spin–orbit coupling. Even in the hybrids, a small isotropic part can be off by tens of per cent or more for that reason, as each record's tests on radicals show. Each cell has one k-point. For the same spin density a coupling goes as 1/S. Against measured couplings, HSE06's median error in size was 7% for nuclei other than transition-metal guests' own, which passed our check, and 39% for those, which missed it: d³ and d⁵ ions were too small, and the d⁷ and d⁸ ions of Co, Ni and Cu too large."], "members": [{"member": "Al_Si, S = 1/2", "HSE06": 22.2, "DD-PBE0": 26.0, "r²SCAN": 22.6, "PBEsol": 18.1}, {"member": "B_Si, S = 1/2", "HSE06": 36.5, "DD-PBE0": 37.9, "r²SCAN": 38.5, "PBEsol": 36.8}, {"member": "C_O, S = 1", "HSE06": 36.3, "DD-PBE0": 40.3, "r²SCAN": 42.2, "PBEsol": 31.4}, {"member": "Ga_Si, S = 1/2", "HSE06": 27.2, "DD-PBE0": 31.0, "r²SCAN": 27.0, "PBEsol": 22.2}], "agreement": {"margin": 1.0, "all methods": {"on_each_member's_sign": {"agree": 4, "disagree": 0}, "on_each_pair's_order": {"agree": 5, "disagree": 1}}, "DD-PBE0 against HSE06": {"on_each_member's_sign": {"agree": 4, "disagree": 0}, "on_each_pair's_order": {"agree": 5, "disagree": 0, "too_close_to_tell": 1}, "mean_difference": 3.25, "mean_absolute_difference_as_percent_of_the_mean_size": 10.6, "mean_absolute_difference_in_changes_between_members_as_percent_of_their_mean_size": 15.0}, "r²SCAN against HSE06": {"on_each_member's_sign": {"agree": 4, "disagree": 0}, "on_each_pair's_order": {"agree": 5, "disagree": 0, "too_close_to_tell": 1}, "mean_difference": 2.03, "mean_absolute_difference_as_percent_of_the_mean_size": 7.0, "mean_absolute_difference_in_changes_between_members_as_percent_of_their_mean_size": 38.3}, "PBEsol against HSE06": {"on_each_member's_sign": {"agree": 4, "disagree": 0}, "on_each_pair's_order": {"agree": 5, "disagree": 0, "too_close_to_tell": 1}, "mean_difference": -3.42, "mean_absolute_difference_as_percent_of_the_mean_size": 11.7, "mean_absolute_difference_in_changes_between_members_as_percent_of_their_mean_size": 32.1}}}]}